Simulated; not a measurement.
{"material": "I23 Bi₁₂GeO₂₀(100) on Fm-3m Rb₂PbCl₆(100)", "family": "junctions of semiconductors and insulators", "design": {"substrate": "Rb2PbCl6", "film": "Bi12GeO20", "fit": 1}, "method": "One abrupt interface between two stoichiometric slabs in vacuum, at 0 K, with the film strained to the substrate. Indices are on the axes of each space group's standard setting. Each crystal was relaxed beforehand in r²SCAN+rVV10 in VASP. The learned potential PET-MAD ranked its faces and endings, and with D3 chose the arrangement, and but for magnetic metals and some other magnets set the film's thinning and inner displacements and each slab's far face, which DFT holds as they are. r²SCAN+rVV10 in our DFT code (PAW, 480 eV, dipole correction) relaxed up to 6 Å on each side of the interface, and the same atoms of each slab alone, for up to three pairs of endings. The values are those of the pair with the highest work of separation less the cost of its two cuts, which is the potential's less what the bare slabs gain in DFT. Band edges are those of the unstrained bulk crystals in HSE06, plus any spin–orbit shift, lined up by the atoms' potentials in each slab's middle, and followed to the interface along any field there. The spin–orbit shifts of Rb₂PbCl₆ and Bi₁₂GeO₂₀ are HSE06's own, on that build. They're how far the whole zone's edges move, against the mean potential, when the coupling is turned on.", "check_against_measurements": {"summary": "The valence offsets were compared with published measurements on 103 pairs, whatever face was measured, and the conduction offsets on 40, many of them derived from measured gaps. They were 0.91 and 0.93 eV off (root mean square). Half of the valence offsets were within 0.38 eV, but 19 missed by over 1 eV, and the worst by 3.9 eV. Sorted afterwards, those with a face that is said to be made neutral by a partly filled plane, or with a warning of a field, did no better than predicting no change, and those with a gap of over 6 eV were about 1.2 eV off. The work and the dipole are unchecked. About a fifth of the library was added after this comparison: most of its magnets, ordered alloys and semimetals, every crystal of over 24 atoms, and those with Pr, Nd or a noble gas.", "properties": {"valence offset": {"bar": "missed, with a mean error in a change of 0.92 eV, against a bar of 0.35 and 1.76 for predicting no change", "least_change_taken_as_resolved": "0.95 eV"}, "conduction offset": {"bar": "missed, with a mean error in a change of 0.70 eV, against a bar of 0.35 and 1.42 for predicting no change", "least_change_taken_as_resolved": "0.95 eV"}}}, "known_limit": "Our DFT code often warns that a k-mesh, which is shifted off Γ, lacks the crystal's symmetry. For 107 bulk crystals with that warning, the HSE06 gaps were within 0.1 eV of VASP's. Its effect on the slabs is untested.", "warnings": ["Only those faces of Bi₁₂GeO₂₀ that have small cells were tried, so it may have one of lower energy.", "Nothing tests how far the two crystals would react in time, or whether this interface could be grown. Other faces, endings or oxygen contents can give very different values."], "caution": "Some of these results are doubtful; see the notes after them.", "substrate": {"formula": "Rb2PbCl6", "space_group": "Fm-3m", "lattice_lengths_A": [10.141, 10.141, 10.141], "face": "(100)", "cells_in_the_ending": 1, "outer_planes_before_relaxing": "RbCl, PbCl₄ at 2.5 Å (the cut goes through a plane of Rb₂Cl₂, and leaves it partly filled, with RbCl)", "on_the_relaxed_bare_face": "each element's outermost atom lies at a depth of 0.0 Å for Cl, 0.5 Å for Rb and 2.6 Å for Pb", "hse06_gap_eV": 2.29, "r2scan_rvv10_gap_without_spin_orbit_coupling_eV": 1.46, "spin_orbit_coupling_included": true, "bare_ionisation_energy_eV": 6.91, "bare_electron_affinity_eV": 4.62}, "film": {"formula": "Bi12GeO20", "space_group": "I23", "lattice_lengths_A": [10.113, 10.113, 10.113], "face": "(100)", "cells_in_the_ending": 1, "outer_planes_before_relaxing": "O₂, Bi₄O₂ at 0.5 Å, O₄ at 1.2 Å, Bi₄O₂ at 1.8 Å", "on_the_relaxed_bare_face": "each element's outermost atom lies at a depth of 0.0 Å for O, 0.5 Å for Bi and 3.6 Å for Ge", "note": "The lattice lengths are the unstrained crystal's, and the bare levels the strained film's.", "hse06_gap_eV": 3.22, "r2scan_rvv10_gap_without_spin_orbit_coupling_eV": 2.82, "spin_orbit_coupling_included": true, "bare_ionisation_energy_eV": null, "bare_electron_affinity_eV": null}, "fit": "1 cell of Bi₁₂GeO₂₀(100) on 2 of Rb₂PbCl₆(100), with [010] along [001], in 102.8 Å² and 222 atoms; the film is strained by +0.3% and +0.3% in the plane and +0.1% along its normal", "values": {"valence_offset_eV": 1.03, "conduction_offset_eV": 1.96, "work_of_separation_J_per_m2": 0.34, "shortest_distance_across_A": 2.8, "interface_dipole_eV": null, "alignment": "staggered (type II), with the lower conduction edge in Rb₂PbCl₆ and the higher valence edge in Bi₁₂GeO₂₀"}, "standard_errors": {}, "definitions": {"valence_offset_eV": "The film's valence edge less the substrate's.", "conduction_offset_eV": "The film's conduction edge less the substrate's.", "work_of_separation_J_per_m2": "The energy to part the interface into two relaxed slabs, with the film still strained.", "shortest_distance_across_A": "The shortest distance between an atom of the substrate and one of the film.", "interface_dipole_eV": "How far joining raises the film's levels against the substrate's, from where a common vacuum level puts them."}, "search": ["the learned potential PET-MAD, with D3's dispersion, relaxed 32 placings of 2 pairs of endings, and has a work of separation of 0.37 J/m² for this one", "Rb₂PbCl₆ ends, before relaxing and in one cell of its face, in RbCl, PbCl₄ at 2.5 Å (the cut goes through a plane of Rb₂Cl₂, and leaves it partly filled, with RbCl)", "Bi₁₂GeO₂₀ ends, before relaxing and in one cell of its face, in O₂, Bi₄O₂ at 0.5 Å, O₄ at 1.2 Å, Bi₄O₂ at 1.8 Å", "Bi₁₂GeO₂₀ is chiral, and the search may have laid it in either hand"], "other_endings": null, "bonding": "shortest distance across 2.80 Å (O–Rb, the film's atom first); contacts within 1.17 times their covalent radii and 0.7 Å of both atoms' shortest: O–Rb 5.8 per nm² at 2.80–3.31 Å", "structure": {"cell_A": [[7.171, 7.171, 0.0], [-7.171, 7.171, 0.0], [0.0, 0.0, 60.48]], "symbols": "Rb Cl Pb Cl Cl Cl Cl Cl Rb Rb Cl Pb Cl Cl Cl Cl Cl Rb Rb Cl Pb Cl Cl Cl Cl Cl Rb Rb Cl Pb Cl Cl Cl Cl Cl Rb Rb Cl Pb Cl Cl Cl Cl Cl Rb Rb Cl Pb Cl Cl Cl Cl Cl Rb Rb Cl Pb Cl Cl Cl Cl Cl Rb Rb Cl Pb Cl Cl Cl Cl Cl Rb Rb Cl Pb Cl Cl Cl Cl Cl Rb Rb Cl Pb Cl Cl Cl Cl Cl Rb O O Bi Bi O O Ge O O Bi Bi O O O O Bi Bi Bi Bi O O O O O O O O Bi Bi Bi Bi O O O O Bi Bi O O Ge O O Bi Bi O O O O Bi Bi Bi Bi O O O O O O O O Bi Bi Bi Bi O O O O Bi Bi O O Ge O O Bi Bi O O O O Bi Bi Bi Bi O O O O O O O O Bi Bi Bi Bi O O O O Bi Bi O O Ge O O Bi Bi O O O O Bi Bi Bi Bi O O O O O O O O Bi Bi Bi Bi O O", "substrate_atoms": 90, "positions_from_the_learned_potential_A": [[-0.01, 3.58, 7.27], [-0.0, 14.33, 6.73], [0.0, 14.34, 9.29], [-1.78, 8.96, 9.34], [1.78, 5.36, 9.33], [-1.78, 12.54, 9.34], [1.78, 1.79, 9.33], [-7.16, 7.17, 11.84], [-3.58, 7.17, 11.85], [0.0, 3.58, 11.94], [-3.59, 10.75, 11.9], [3.59, 3.59, 14.44], [1.79, 5.38, 14.44], [-1.79, 8.96, 14.44], [-5.38, 8.96, 14.44], [-1.79, 12.55, 14.44], [3.59, 3.59, 16.97], [0.0, 3.59, 16.97], [-3.59, 7.17, 16.97], [0.0, 0.0, 16.97], [0.0, 0.0, 19.51], [-1.79, 8.96, 19.51], [1.79, 5.38, 19.51], [5.38, 5.38, 19.51], [1.79, 1.79, 19.51], [0.0, 0.0, 22.04], [-3.59, 7.17, 22.04], [0.0, 3.59, 22.04], [3.59, 3.59, 22.04], [3.59, 3.59, 24.58], [1.79, 5.38, 24.58], [-1.79, 8.96, 24.58], [-5.38, 8.96, 24.58], [-1.79, 12.55, 24.58], [3.63, 3.64, 27.14], [0.08, 3.58, 27.02], [-3.58, 7.08, 27.06], [-0.1, 14.24, 26.93], [-0.01, 0.05, 29.43], [-1.14, 9.43, 30.47], [1.03, 4.85, 30.76], [5.25, 5.6, 29.73], [-5.27, 8.85, 29.29], [0.09, 0.29, 31.96], [-1.6, 3.41, 32.3], [-0.01, 10.75, 7.27], [-0.0, 7.16, 6.73], [0.0, 7.16, 9.29], [-1.78, 1.79, 9.34], [1.78, 12.53, 9.33], [-1.78, 5.36, 9.34], [1.78, 8.96, 9.33], [0.01, 7.17, 11.84], [3.59, 7.17, 11.85], [0.0, 10.75, 11.94], [3.58, 10.75, 11.9], [3.59, 10.76, 14.44], [-5.38, 5.38, 14.44], [5.38, 8.96, 14.44], [1.79, 8.96, 14.44], [-1.79, 5.38, 14.44], [3.59, 10.76, 16.97], [0.0, 10.76, 16.97], [3.59, 7.17, 16.97], [0.0, 7.17, 16.97], [0.0, 7.17, 19.51], [-1.79, 1.79, 19.51], [1.79, 12.55, 19.51], [-1.79, 5.38, 19.51], [1.79, 8.96, 19.51], [0.0, 7.17, 22.04], [3.59, 7.17, 22.04], [0.0, 10.76, 22.04], [3.59, 10.76, 22.04], [3.59, 10.76, 24.58], [1.79, 12.55, 24.58], [5.38, 8.96, 24.58], [1.79, 8.96, 24.58], [-1.79, 5.38, 24.58], [3.56, 10.77, 27.13], [-0.07, 10.74, 27.08], [3.61, 7.21, 27.12], [0.12, 7.09, 27.88], [-0.03, 7.14, 30.44], [-1.69, 1.98, 29.36], [1.63, 12.42, 29.47], [-2.32, 6.06, 30.39], [2.25, 8.2, 30.69], [-0.23, 7.23, 33.24], [1.17, 10.96, 32.33], [1.34, 7.14, 53.75], [-1.7, 7.31, 53.75], [-1.36, 3.86, 52.53], [1.01, 10.59, 52.54], [4.17, 6.06, 52.85], [-4.52, 8.38, 52.85], [-0.18, 7.22, 52.91], [-0.92, 11.25, 52.34], [0.56, 3.2, 52.35], [-3.6, 6.59, 52.91], [3.25, 7.86, 52.91], [-0.29, 5.8, 51.84], [-0.06, 8.65, 51.84], [1.7, 12.58, 51.69], [5.12, 9.04, 51.69], [-2.59, 9.51, 51.22], [2.24, 4.94, 51.22], [5.76, 5.84, 51.27], [1.06, 1.44, 51.28], [-2.99, 7.14, 50.94], [2.64, 7.32, 50.94], [-2.29, 4.38, 50.6], [1.94, 10.07, 50.61], [2.52, 2.65, 50.36], [4.3, 4.63, 50.35], [-0.19, 2.6, 49.65], [-0.16, 11.85, 49.65], [1.14, 8.32, 49.68], [-1.49, 6.13, 49.68], [-2.27, 2.29, 49.63], [1.92, 12.16, 49.63], [1.48, 5.33, 49.27], [-1.84, 9.11, 49.27], [-5.87, 7.14, 48.87], [5.52, 7.32, 48.87], [-1.21, 10.86, 48.03], [0.85, 3.59, 48.03], [-2.94, 6.37, 48.0], [2.59, 8.07, 48.0], [6.99, 7.22, 47.88], [-1.02, 4.46, 47.75], [0.67, 9.99, 47.76], [3.44, 6.19, 47.72], [-3.79, 8.26, 47.72], [-0.23, 12.95, 46.85], [-0.12, 1.5, 46.85], [1.69, 5.54, 46.52], [-2.04, 8.9, 46.52], [4.59, 9.39, 46.1], [-4.94, 5.05, 46.1], [-1.32, 5.86, 46.06], [0.97, 8.59, 46.05], [4.19, 7.23, 45.89], [-4.54, 7.22, 45.89], [4.45, 4.51, 45.38], [2.37, 2.77, 45.38], [2.55, 9.76, 45.33], [-2.9, 4.69, 45.33], [-0.17, 10.03, 44.79], [-0.18, 4.42, 44.8], [1.19, 1.21, 44.65], [5.63, 6.07, 44.65], [-2.36, 9.63, 44.59], [2.01, 4.82, 44.58], [1.53, 12.52, 44.16], [-1.89, 1.92, 44.16], [1.27, 7.17, 43.85], [-1.62, 7.28, 43.85], [-1.21, 3.69, 42.97], [0.85, 10.76, 42.97], [4.23, 6.37, 42.94], [-4.58, 8.07, 42.94], [-0.18, 7.22, 42.82], [-1.02, 11.63, 42.69], [0.67, 2.82, 42.7], [-3.73, 6.19, 42.66], [3.38, 8.26, 42.66], [-0.23, 5.78, 41.79], [-0.12, 8.67, 41.79], [-5.48, 5.54, 41.46], [5.13, 8.9, 41.46], [-2.58, 9.39, 41.04], [2.23, 5.05, 41.04], [5.85, 5.86, 41.0], [0.97, 1.42, 40.99], [-2.98, 7.23, 40.83], [2.63, 7.22, 40.83], [-2.72, 4.51, 40.32], [2.37, 9.94, 40.32], [2.55, 2.59, 40.27], [4.27, 4.69, 40.27], [-0.17, 2.86, 39.73], [-0.18, 11.59, 39.74], [1.19, 8.38, 39.59], [-1.54, 6.07, 39.59], [-2.36, 2.46, 39.53], [2.01, 11.99, 39.52], [1.47, 5.36, 39.14], [-1.82, 9.1, 39.13], [-5.94, 7.11, 38.8], [5.55, 7.32, 38.8], [-1.24, 10.81, 37.9], [0.87, 3.64, 37.89], [-2.94, 6.37, 37.94], [2.58, 8.08, 37.92], [6.98, 7.24, 37.79], [-1.04, 4.46, 37.63], [0.67, 9.98, 37.63], [3.41, 6.2, 37.63], [-3.78, 8.23, 37.66], [-0.42, 13.07, 36.65], [0.03, 1.48, 36.74], [1.7, 5.5, 36.43], [-2.1, 8.97, 36.45], [4.54, 9.33, 35.83], [-4.96, 5.11, 35.82], [-1.27, 5.64, 35.81], [0.87, 8.79, 35.82], [4.15, 7.13, 35.84], [-4.53, 7.3, 35.88], [4.37, 4.52, 35.01], [2.43, 2.8, 34.99], [2.54, 9.76, 35.04], [-2.93, 4.65, 35.06], [-0.28, 10.29, 34.86], [-0.09, 4.15, 34.83], [1.05, 1.15, 34.72], [5.74, 6.18, 34.64], [-2.31, 9.7, 34.48], [1.92, 4.79, 34.45], [1.16, 13.03, 34.23], [5.64, 8.58, 34.26]], "relaxed_positions_A": [[-0.01, 3.58, 7.27], [-0.0, 14.33, 6.73], [0.0, 14.34, 9.29], [-1.78, 8.96, 9.34], [1.78, 5.36, 9.33], [-1.78, 12.54, 9.34], [1.78, 1.79, 9.33], [-7.16, 7.17, 11.84], [-3.58, 7.17, 11.85], [0.0, 3.58, 11.94], [-3.59, 10.75, 11.9], [3.59, 3.59, 14.44], [1.79, 5.38, 14.44], [-1.79, 8.96, 14.44], [-5.38, 8.96, 14.44], [-1.79, 12.55, 14.44], [3.59, 3.59, 16.97], [0.0, 3.59, 16.97], [-3.59, 7.17, 16.97], [0.0, 0.0, 16.97], [0.0, 0.0, 19.51], [-1.79, 8.96, 19.51], [1.79, 5.38, 19.51], [5.38, 5.38, 19.51], [1.79, 1.79, 19.51], [0.0, 0.0, 22.04], [-3.59, 7.17, 22.04], [0.0, 3.59, 22.04], [3.59, 3.59, 22.04], [3.59, 3.59, 24.58], [1.79, 5.38, 24.58], [-1.79, 8.96, 24.58], [-5.38, 8.96, 24.58], [-1.79, 12.55, 24.58], [3.62, 3.63, 27.12], [0.09, 3.62, 27.08], [-3.55, 7.08, 27.12], [-0.05, 14.26, 26.92], [-0.01, 0.05, 29.43], [-1.11, 9.44, 30.36], [1.05, 4.88, 30.6], [5.26, 5.56, 29.6], [-5.27, 8.86, 29.31], [0.02, 0.28, 31.91], [-1.52, 3.44, 32.29], [-0.01, 10.75, 7.27], [-0.0, 7.16, 6.73], [0.0, 7.16, 9.29], [-1.78, 1.79, 9.34], [1.78, 12.53, 9.33], [-1.78, 5.36, 9.34], [1.78, 8.96, 9.33], [0.01, 7.17, 11.84], [3.59, 7.17, 11.85], [0.0, 10.75, 11.94], [3.58, 10.75, 11.9], [3.59, 10.76, 14.44], [-5.38, 5.38, 14.44], [5.38, 8.96, 14.44], [1.79, 8.96, 14.44], [-1.79, 5.38, 14.44], [3.59, 10.76, 16.97], [0.0, 10.76, 16.97], [3.59, 7.17, 16.97], [0.0, 7.17, 16.97], [0.0, 7.17, 19.51], [-1.79, 1.79, 19.51], [1.79, 12.55, 19.51], [-1.79, 5.38, 19.51], [1.79, 8.96, 19.51], [0.0, 7.17, 22.04], [3.59, 7.17, 22.04], [0.0, 10.76, 22.04], [3.59, 10.76, 22.04], [3.59, 10.76, 24.58], [1.79, 12.55, 24.58], [5.38, 8.96, 24.58], [1.79, 8.96, 24.58], [-1.79, 5.38, 24.58], [3.55, 10.78, 27.11], [-0.07, 10.74, 27.14], [3.58, 7.23, 27.16], [0.07, 7.11, 27.79], [-0.02, 7.16, 30.38], [-1.69, 1.98, 29.32], [1.65, 12.43, 29.46], [-2.3, 6.09, 30.32], [2.25, 8.26, 30.45], [-0.14, 7.24, 33.09], [1.18, 10.9, 32.34], [1.33, 7.13, 53.73], [-1.7, 7.3, 53.73], [-1.37, 3.85, 52.51], [1.0, 10.58, 52.52], [4.16, 6.05, 52.83], [-4.53, 8.38, 52.83], [-0.18, 7.22, 52.89], [-0.92, 11.24, 52.32], [0.55, 3.19, 52.33], [-3.6, 6.58, 52.89], [3.24, 7.85, 52.89], [-0.3, 5.79, 51.82], [-0.07, 8.64, 51.82], [1.7, 12.57, 51.67], [5.11, 9.03, 51.67], [-2.6, 9.5, 51.2], [2.23, 4.93, 51.2], [5.75, 5.83, 51.25], [1.05, 1.43, 51.26], [-2.99, 7.13, 50.92], [2.63, 7.31, 50.92], [-2.3, 4.37, 50.58], [1.93, 10.06, 50.59], [2.51, 2.64, 50.34], [4.29, 4.62, 50.33], [-0.2, 2.59, 49.63], [-0.17, 11.84, 49.63], [1.13, 8.31, 49.66], [-1.5, 6.13, 49.66], [-2.28, 2.28, 49.61], [1.91, 12.15, 49.61], [1.48, 5.32, 49.25], [-1.84, 9.1, 49.25], [-5.88, 7.13, 48.85], [5.52, 7.31, 48.85], [-1.21, 10.85, 48.01], [0.85, 3.58, 48.01], [-2.95, 6.36, 47.98], [2.58, 8.07, 47.98], [6.99, 7.22, 47.86], [-1.03, 4.45, 47.73], [0.67, 9.98, 47.74], [3.43, 6.18, 47.7], [-3.8, 8.25, 47.7], [-0.24, 12.94, 46.83], [-0.13, 1.49, 46.83], [1.69, 5.54, 46.5], [-2.05, 8.89, 46.5], [4.58, 9.38, 46.08], [-4.95, 5.04, 46.08], [-1.33, 5.85, 46.04], [0.96, 8.59, 46.03], [4.18, 7.22, 45.87], [-4.55, 7.21, 45.87], [4.45, 4.5, 45.36], [2.36, 2.76, 45.36], [2.54, 9.75, 45.31], [-2.91, 4.68, 45.31], [-0.18, 10.02, 44.77], [-0.19, 4.41, 44.78], [1.18, 1.2, 44.63], [5.62, 6.06, 44.63], [-2.37, 9.62, 44.57], [2.0, 4.81, 44.56], [1.52, 12.51, 44.14], [-1.9, 1.91, 44.14], [1.26, 7.16, 43.83], [-1.63, 7.27, 43.83], [-1.21, 3.68, 42.95], [0.85, 10.75, 42.95], [4.22, 6.36, 42.92], [-4.59, 8.07, 42.92], [-0.18, 7.22, 42.8], [-1.03, 11.62, 42.67], [0.67, 2.81, 42.68], [-3.74, 6.18, 42.64], [3.37, 8.25, 42.64], [-0.24, 5.77, 41.77], [-0.13, 8.66, 41.77], [-5.49, 5.54, 41.44], [5.12, 8.89, 41.44], [-2.59, 9.38, 41.02], [2.22, 5.04, 41.02], [5.84, 5.85, 40.98], [0.96, 1.41, 40.97], [-2.99, 7.22, 40.81], [2.62, 7.21, 40.81], [-2.73, 4.5, 40.3], [2.36, 9.93, 40.3], [2.54, 2.58, 40.25], [4.27, 4.68, 40.25], [-0.18, 2.85, 39.71], [-0.19, 11.58, 39.72], [1.18, 8.37, 39.57], [-1.55, 6.06, 39.57], [-2.37, 2.45, 39.51], [2.0, 11.99, 39.5], [1.46, 5.35, 39.11], [-1.83, 9.09, 39.11], [-5.94, 7.09, 38.75], [5.54, 7.32, 38.76], [-1.25, 10.8, 37.9], [0.88, 3.64, 37.9], [-2.94, 6.35, 37.9], [2.57, 8.08, 37.89], [6.97, 7.22, 37.75], [-1.03, 4.45, 37.6], [0.65, 9.98, 37.61], [3.4, 6.21, 37.63], [-3.78, 8.21, 37.65], [-0.42, 13.04, 36.62], [0.03, 1.45, 36.68], [1.7, 5.49, 36.42], [-2.1, 8.95, 36.43], [4.54, 9.32, 35.79], [-4.96, 5.1, 35.78], [-1.26, 5.62, 35.8], [0.87, 8.78, 35.81], [4.13, 7.12, 35.82], [-4.53, 7.3, 35.85], [4.37, 4.49, 35.02], [2.42, 2.78, 35.02], [2.53, 9.76, 35.03], [-2.93, 4.63, 35.04], [-0.29, 10.26, 34.81], [-0.09, 4.17, 34.79], [1.06, 1.14, 34.7], [5.72, 6.15, 34.64], [-2.33, 9.67, 34.48], [1.94, 4.78, 34.47], [1.17, 13.01, 34.19], [5.62, 8.57, 34.22]], "largest_force_eV_per_A": 0.041}, "notes_on_the_results": {"warnings": ["Rb₂PbCl₆'s bare levels, and so the dipole, are those of its partly filled plane, and may be far from a real surface's. So may the line-up, where the crystals hardly bond.", "The joined cell has rearranged, moving an atom of Rb in Rb₂PbCl₆ by 1.5 Å, and another search could end elsewhere.", "The comparison with measurements had no search of the whole zone, and took every spin–orbit shift from r²SCAN, so it doesn't test how the edges of Rb₂PbCl₆ and Bi₁₂GeO₂₀ are found here."], "why_null": "Values of bare_ionisation_energy_eV, bare_electron_affinity_eV, interface_dipole_eV and other_endings that aren't known to be sound are left out."}, "run_times": ["structure search with the learned potential PET-MAD and D3 (222 atoms): 1,119 s on 16 vCPUs (AMD EPYC).", "r²SCAN+rVV10 potentials and edges of a bulk crystal in our DFT code, 2 runs (9 to 33 atoms): 5 to 10 s each on 16 vCPUs (AMD EPYC).", "HSE06 band edges of a bulk crystal in our DFT code (9 atoms): 6 s on 16 vCPUs (AMD EPYC).", "HSE06 band edges of a bulk crystal in our DFT code (33 atoms): 19 s on 60 vCPUs (AMD EPYC).", "r²SCAN+rVV10 relaxation of a slab in our DFT code, 5 runs (90 to 222 atoms): 114 to 2,589 s each on 16 vCPUs (AMD EPYC, Intel Xeon).", "r²SCAN+rVV10 single point of a slab in our DFT code, 5 runs (90 to 222 atoms): 52 to 392 s each on 16 vCPUs (Intel Xeon).", "HSE06 band edges of Rb₂PbCl₆, at listed points and over the zone, in our DFT code (9 atoms): 14 s on 16 vCPUs (AMD EPYC).", "HSE06 band edges of Rb₂PbCl₆ over the zone, without and with spin–orbit coupling, each started from r²SCAN, in our DFT code (9 atoms): 57 s on 16 vCPUs (Intel Xeon).", "HSE06 band edges of Bi₁₂GeO₂₀, at listed points and over the zone, in our DFT code (33 atoms): 41 s on 16 vCPUs (AMD EPYC).", "HSE06 band edges of Bi₁₂GeO₂₀ over the zone, without and with spin–orbit coupling, each started from r²SCAN, in our DFT code (33 atoms): 782 s on 16 vCPUs (Intel Xeon)."]}